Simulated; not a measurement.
{"subject": "Segregation of O to the Σ11 (332)[1-10] symmetric tilt boundary of Mo (bcc)", "series": ["Guests at the Σ11 (332)[1-10] symmetric tilt boundary of Mo (bcc), in which the guest changes", "O at the grain boundaries of Mo (bcc), in which the boundary changes", "O at the Σ11 (332)[1-10] symmetric tilt boundary of bcc metals, in which the host changes"], "method": "Plane-wave PAW r²SCAN, at a cutoff of 540 eV, with no spin–orbit coupling, zero-point energy or entropy. The periodic cell has 152 sites and one guest for every 0.93 nm² of the boundary, 10.3 Å from its images. Its size is fixed, and its second boundary, whose atoms are held, is 13.0 Å away. The learned potential PET-MAD proposed forms at the boundary from 119 starts. r²SCAN relaxed 21 of those forms, mostly the likeliest to be lowest. The perfect crystal, in a cell of 128 sites, was searched likewise. The starts had the guest both on sites and in holes, and an atom that it replaces goes to the perfect crystal. A guest beside a vacancy wasn't tried, and a large one may lie lower there. Relaxations ran to 0.015 eV/Å, looser than the program's default, on 4 k-points with a Gaussian smearing of 0.25 eV. Each energy is a single point on 24 k-points, at a smearing of 0.15 eV, with a search for lower electronic states, extrapolated to no smearing. In those the program solves a few k-points and interpolates to the rest, which isn't its default, and the search's trials take a coarser mesh. The other cells' meshes are about as dense. The other methods are such single points on r²SCAN's lowest structures, scaled to their own volume of Mo: PBEsol (510 eV, lengths × 0.9932) and RPBE (510 eV, lengths × 1.008). Neighbours are an element's atoms up to 1.25 times as far as its nearest. A segregation energy is a form's energy less that of the guest's lowest form in the perfect crystal, so a negative one means that the boundary binds it. Whether the guest would dissolve or precipitate isn't tested.", "known_errors": "In our tests on 14 cases in metals, twice the area moved the lowest segregation energy by 0.04 eV on average (6% of the mean size, and at most 0.20 eV), and the change in the work of separation by 0.05 eV on average (5% of the mean size, and at most 0.39 eV). Harder searches on other potentials found a form over 0.05 eV lower, in the bulk or at the boundary, in none of 40 random cases, and on the faces in 1 of 40.", "lab_check": "This sort missed its lab check, of segregation energies in metals. Differences between guests' enthalpies in one metal were off by 0.43 eV, or 139% of their measured size. The median of three of our higher-energy boundaries stood for a polycrystal. Ours is the lowest site's energy at 0 K, while a measurement is made hot, and averages over many sites.", "clean_boundary": {"method": "r²SCAN", "crystal": "bcc", "sigma": 11, "disorientation_deg": 50.48, "energy_J_m2": 1.934, "excess_volume_A": 0.22, "work_of_separation_J_m2": 4.58, "roomiest_hole_radius_A": 2.0, "roomiest_hole_radius_in_the_bulk_A": 1.76, "repeat_in_coincidence_cells": 1, "found_by": "A search of 5,443 trials on interatomic potentials, ranked by the learned PET-MAD, varied the grains' slide, the boundary's number of atoms and its repeat, at the crystal's composition. r²SCAN relaxed the lowest candidates, and this is the lowest of those that ended soundly, or the simplest that ties with it. Another form lies within 3% of its energy."}, "in_the_perfect_crystal": [{"form": "interstitial", "r²SCAN": {"nearest_site_of_the_clean_cell_A": 1.74, "guest_to_neighbours_A": {"Mo": [1.95, 1.96, 1.96, 1.96]}, "guest_Voronoi_volume_A3": 10.2, "largest_move_of_the_host_A": 0.21, "guest_Bader_charge_e": -1.24}}, {"form": "in place of Mo", "r²SCAN": {"site_without_the_guest": {"neighbours": "14 Mo at a mean 2.91 Å", "Voronoi_volume_A3": 15.6}, "guest_off_that_site_A": 1.3, "guest_to_neighbours_A": {"Mo": [2.03, 2.18, 2.18, 2.19, 2.19]}, "guest_Voronoi_volume_A3": 13.4, "largest_move_of_the_host_A": 0.18, "guest_Bader_charge_e": -1.2, "above_the_lowest_eV": 0.33}}], "at_the_boundary": [{"form": "interstitial, 0.7 Å from the plane", "such_places_per_nm2": 8.59, "r²SCAN": {"nearest_site_of_the_clean_cell_A": 1.57, "guest_to_neighbours_A": {"Mo": [2.01, 2.08, 2.08, 2.12, 2.12]}, "guest_Voronoi_volume_A3": 11.3, "largest_move_of_the_host_A": 0.5, "guest_Bader_charge_e": -1.24, "segregation_energy_eV": -2.6}}, {"form": "interstitial, 0.7 Å from the plane", "such_places_per_nm2": 17.18, "r²SCAN": {"nearest_site_of_the_clean_cell_A": 1.93, "guest_to_neighbours_A": {"Mo": [2.1, 2.13, 2.14, 2.17, 2.19, 2.27]}, "guest_Voronoi_volume_A3": 10.6, "largest_move_of_the_host_A": 0.22, "guest_Bader_charge_e": -1.26, "segregation_energy_eV": -2.5}}, {"form": "interstitial, 1.9 Å from the plane", "such_places_per_nm2": 8.59, "r²SCAN": {"nearest_site_of_the_clean_cell_A": 1.42, "guest_to_neighbours_A": {"Mo": [2.04, 2.07, 2.08, 2.16, 2.16]}, "guest_Voronoi_volume_A3": 11.6, "largest_move_of_the_host_A": 0.79, "guest_Bader_charge_e": -1.24, "segregation_energy_eV": -2.34}}, {"form": "interstitial, 2.0 Å from the plane", "such_places_per_nm2": 17.18, "r²SCAN": {"nearest_site_of_the_clean_cell_A": 1.43, "guest_to_neighbours_A": {"Mo": [2.09, 2.11, 2.15, 2.18, 2.18, 2.27]}, "guest_Voronoi_volume_A3": 10.6, "largest_move_of_the_host_A": 0.79, "guest_Bader_charge_e": -1.27, "segregation_energy_eV": -2.21}}, {"form": "interstitial, 3.2 Å from the plane", "such_places_per_nm2": 8.59, "r²SCAN": {"nearest_site_of_the_clean_cell_A": 1.21, "guest_to_neighbours_A": {"Mo": [2.05, 2.08, 2.12, 2.19, 2.2]}, "guest_Voronoi_volume_A3": 11.8, "largest_move_of_the_host_A": 1.0, "guest_Bader_charge_e": -1.24, "segregation_energy_eV": -1.84}}, {"form": "interstitial, 3.3 Å from the plane", "such_places_per_nm2": 17.18, "r²SCAN": {"nearest_site_of_the_clean_cell_A": 1.33, "guest_to_neighbours_A": {"Mo": [2.07, 2.11, 2.14, 2.18, 2.19, 2.34]}, "guest_Voronoi_volume_A3": 10.7, "largest_move_of_the_host_A": 1.07, "guest_Bader_charge_e": -1.26, "segregation_energy_eV": -1.67}}, {"form": "off its site, 0.8 Å from the plane, with one Mo site left empty 1.7 Å away", "such_places_per_nm2": 8.59, "r²SCAN": {"site_without_the_guest": {"neighbours": "12 Mo at a mean 2.83 Å", "Voronoi_volume_A3": 15.5}, "guest_off_that_site_A": 1.74, "guest_to_neighbours_A": {"Mo": [2.05, 2.09, 2.13, 2.13, 2.17]}, "guest_Voronoi_volume_A3": 12.6, "largest_move_of_the_host_A": 0.42, "guest_Bader_charge_e": -1.25, "segregation_energy_eV": -1.27}}, {"form": "in place of Mo, 0.9 Å from the plane", "such_places_per_nm2": 8.59, "r²SCAN": {"site_without_the_guest": {"neighbours": "12 Mo at a mean 2.84 Å", "Voronoi_volume_A3": 15.6}, "guest_off_that_site_A": 1.18, "guest_to_neighbours_A": {"Mo": [2.1, 2.15, 2.22, 2.23, 2.23]}, "guest_Voronoi_volume_A3": 12.8, "largest_move_of_the_host_A": 0.25, "guest_Bader_charge_e": -1.24, "segregation_energy_eV": -1.14}}, {"form": "in place of Mo, 0.7 Å from the plane (the roomiest site)", "such_places_per_nm2": 8.59, "r²SCAN": {"site_without_the_guest": {"neighbours": "13 Mo at a mean 2.99 Å", "Voronoi_volume_A3": 17.8}, "guest_off_that_site_A": 1.41, "guest_to_neighbours_A": {"Mo": [2.01, 2.01, 2.1, 2.11]}, "guest_Voronoi_volume_A3": 15.3, "largest_move_of_the_host_A": 0.22, "guest_Bader_charge_e": -1.17, "segregation_energy_eV": -1.05}}, {"form": "off its site, 2.2 Å from the plane, with one Mo site (the tightest) left empty 1.6 Å away", "such_places_per_nm2": 8.59, "r²SCAN": {"site_without_the_guest": {"neighbours": "12 Mo at a mean 2.85 Å", "Voronoi_volume_A3": 15.3}, "guest_off_that_site_A": 1.62, "guest_to_neighbours_A": {"Mo": [2.05, 2.11, 2.11, 2.13, 2.16]}, "guest_Voronoi_volume_A3": 12.5, "largest_move_of_the_host_A": 0.59, "guest_Bader_charge_e": -1.25, "segregation_energy_eV": -1.03}}, {"form": "interstitial, 0.4 Å from the plane", "such_places_per_nm2": 17.18, "r²SCAN": {"nearest_site_of_the_clean_cell_A": 1.43, "guest_to_neighbours_A": {"Mo": [1.89, 1.94, 2.06, 2.06]}, "guest_Voronoi_volume_A3": 11.8, "largest_move_of_the_host_A": 0.48, "guest_Bader_charge_e": -1.21, "segregation_energy_eV": -0.96}}, {"form": "interstitial, 2.8 Å from the plane", "such_places_per_nm2": 17.18, "r²SCAN": {"nearest_site_of_the_clean_cell_A": 1.43, "guest_to_neighbours_A": {"Mo": [1.93, 1.95, 2.11, 2.13, 2.34]}, "guest_Voronoi_volume_A3": 11.2, "largest_move_of_the_host_A": 0.77, "guest_Bader_charge_e": -1.26, "segregation_energy_eV": -0.84}}, {"form": "interstitial, 0.8 Å from the plane", "such_places_per_nm2": 8.59, "r²SCAN": {"nearest_site_of_the_clean_cell_A": 1.42, "guest_to_neighbours_A": {"Mo": [1.98, 1.99, 2.01, 2.28, 2.28]}, "guest_Voronoi_volume_A3": 10.3, "largest_move_of_the_host_A": 0.56, "guest_Bader_charge_e": -1.27, "segregation_energy_eV": -0.82}}], "lowest_form": {"segregation_energy_eV": {"r²SCAN": -2.6, "PBEsol": -2.56, "RPBE": -2.38}, "agreement": "The methods agree on the sign. In r²SCAN, PBEsol and RPBE the boundary binds the guest. They span 0.22 eV, or 8% of the largest."}, "cohesion": {"method": "The cell is parted at the weakest cut that was found for the clean boundary (others may be as weak) by 13 Å of vacuum, with a dipole correction, and relaxed. The change in the work of separation is the guest's energy on the faces less that in its lowest form at the boundary (Rice and Wang's measure), so a positive one strengthens it and a negative one embrittles it. This is ideal brittle parting, with no plasticity, and it matters only as far as the guest gathers there. r²SCAN relaxed 9 of the potential's forms on the faces.", "lab_check": "This sort passed its lab check, of the sign of a guest's effect on cohesion in metals. Most of those measurements are loose, and the size of the change is unchecked.", "with_the_guest_in_its_lowest_form_on_or_just_under_either_face": {"form": "in place of Mo, 0.3 Å beneath the outermost plane of a face", "r²SCAN": {"site_without_the_guest": {"neighbours": "7 Mo at a mean 2.78 Å"}, "guest_off_that_site_A": 1.22, "guest_to_neighbours_A": {"Mo": [2.02, 2.18, 2.18, 2.21]}, "largest_move_of_the_host_A": 0.19, "guest_Bader_charge_e": -1.2, "change_in_work_function_eV": -0.04, "segregation_energy_eV": -3.81}, "change_in_work_of_separation_eV_per_guest": {"r²SCAN": -1.21, "PBEsol": -1.2, "RPBE": -1.34}, "at_this_coverage": {"r²SCAN": {"J_m2": -0.21, "percent_of_the_clean_work": -4.5}}, "agreement": "The methods agree on the sign. In r²SCAN, PBEsol and RPBE it lowers the work of separation of the boundary. They span 0.14 eV, or 10% of the largest."}, "with_the_guest_left_where_that_cut_finds_it": {"form": "added, 1.0 Å beyond the outermost plane of a face", "r²SCAN": {"guest_to_neighbours_A": {"Mo": [2.01, 2.14, 2.15]}, "largest_move_of_the_host_A": 0.35, "guest_Bader_charge_e": -1.14, "change_in_work_function_eV": 0.17, "segregation_energy_eV": -3.66}, "change_in_work_of_separation_eV_per_guest": {"r²SCAN": -1.06, "PBEsol": -1.04, "RPBE": -1.26}, "at_this_coverage": {"r²SCAN": {"J_m2": -0.18, "percent_of_the_clean_work": -4.0}}, "agreement": "The methods agree on the sign. In r²SCAN, PBEsol and RPBE it lowers the work of this parting, which isn't the easiest. They span 0.22 eV, or 17% of the largest."}}, "structure": {"about": "The lowest form at the boundary, relaxed in r²SCAN, in Å, from the guest outwards. The boundary is normal to z.", "cell": [[8.912, 5.225, 0.0], [-8.912, 5.225, 0.0], [0.0, 0.0, 25.967]], "atoms": "O 0.00 0.00 0.00; Mo 0.00 2.01 -0.16; Mo 0.00 -0.86 -1.90; Mo 0.00 -1.06 1.80; Mo -2.11 0.07 -0.01; Mo 2.11 0.07 -0.02; Mo 2.26 0.41 2.54; Mo -2.27 0.41 2.54; Mo -2.25 0.63 -2.54; Mo 2.25 0.63 -2.53; Mo -2.26 -2.30 -1.24; Mo 2.26 -2.30 -1.24; Mo 2.23 -2.48 1.30; Mo -2.23 -2.48 1.30; Mo 0.00 1.82 3.15; Mo 0.00 -3.69 -0.33; Mo 0.00 2.03 -3.17; Mo 2.23 2.75 1.30; Mo -2.23 2.75 1.30; Mo -2.27 2.97 -1.25; Mo 2.28 2.98 -1.25; Mo 0.00 -3.19 -3.16; Mo 0.00 -0.56 4.46; Mo 0.00 4.19 1.70; Mo 0.00 -0.33 -4.51; Mo 0.00 -3.41 3.14; Mo -4.42 1.47 -0.27; Mo 4.42 1.47 -0.26; Mo 0.00 4.42 -1.83; Mo 2.24 -1.76 -3.86; Mo -2.24 -1.77 -3.86; Mo 4.44 -1.05 1.62; Mo -4.43 -0.82 -1.78; Mo -4.44 -1.05 1.62; Mo 4.44 -0.82 -1.78; Mo 2.24 -1.97 3.83; Mo -2.24 -1.97 3.83; Mo 2.23 3.27 3.82; Mo -2.24 3.27 3.82; Mo -2.23 3.47 -3.86; Mo 2.23 3.47 -3.85; Mo 2.23 0.88 5.16; Mo -2.24 0.88 5.16; Mo 4.46 1.82 3.12; Mo -4.46 1.82 3.12; Mo -2.23 1.09 -5.19; Mo 2.23 1.09 -5.19; Mo -4.46 2.03 -3.15; Mo 4.46 2.03 -3.15; Mo 0.00 2.30 5.81; Mo 4.46 -0.56 4.45; Mo -4.46 -0.56 4.45; Mo 4.45 -0.34 -4.50; Mo -4.46 -0.34 -4.50; Mo 0.00 2.52 -5.85; Mo 0.00 -2.71 -5.86; Mo 0.00 4.67 4.45; Mo 0.00 -2.93 5.81; Mo 0.00 4.89 -4.51; Mo 6.70 0.10 0.01; Mo -6.70 0.10 0.01; Mo 2.23 -1.28 -6.52; Mo -2.23 -1.28 -6.52; Mo 2.23 -1.50 6.49; Mo -2.23 -1.50 6.49; Mo 6.67 0.40 2.53; Mo -6.67 0.39 2.53; Mo 6.67 0.61 -2.51; Mo -6.67 0.61 -2.51; Mo 0.00 -0.08 7.16; Mo 0.00 0.15 -7.21; Mo 4.45 2.30 5.81; Mo -4.46 2.30 5.81; Mo 4.45 2.52 -5.86; Mo -4.46 2.52 -5.85; Mo 2.22 3.72 6.48; Mo -2.23 3.72 6.48; Mo 2.22 1.35 7.83; Mo -2.23 1.35 7.83; Mo 2.22 1.58 -7.85; Mo -2.23 1.58 -7.85; Mo 4.45 -0.08 7.16; Mo -4.46 -0.08 7.16; Mo 4.46 0.15 -7.20; Mo -4.46 0.15 -7.20; Mo 6.68 0.87 5.16; Mo -6.68 0.87 5.16; Mo 6.69 1.09 -5.18; Mo -6.69 1.09 -5.18; Mo 0.00 -5.07 -7.20; Mo 0.00 5.15 7.15; Mo 0.00 -2.22 -8.55; Mo 0.00 -2.45 8.51; Mo 2.22 -3.65 -7.85; Mo -2.23 -3.65 -7.85; Mo 0.00 2.78 8.51; Mo 2.22 -3.88 7.83; Mo -2.23 -3.88 7.83; Mo 0.00 3.01 -8.56; Mo 6.68 -1.28 -6.52; Mo -6.69 -1.28 -6.52; Mo 2.22 -1.03 9.15; Mo -2.24 -1.03 9.15; Mo 2.23 -0.81 -9.19; Mo -2.23 -0.81 -9.19; Mo 0.00 0.40 9.86; Mo 4.45 -2.22 -8.56; Mo -4.46 -2.22 -8.56; Mo 0.00 0.63 -9.88; Mo 4.45 -2.45 8.50; Mo -4.46 -2.45 8.50; Mo 4.45 0.40 9.86; Mo -4.46 0.40 9.86; Mo 4.45 0.64 -9.88; Mo -4.46 0.64 -9.88; Mo 2.22 1.81 10.49; Mo -2.23 1.81 10.49; Mo 2.22 2.07 -10.46; Mo -2.23 2.07 -10.46; Mo 0.00 -4.59 -9.89; Mo 0.00 -4.82 9.86; Mo 2.22 -3.16 -10.46; Mo -2.23 -3.16 -10.46; Mo 2.22 -3.42 10.49; Mo -2.23 -3.42 10.49; Mo -0.01 -1.97 11.19; Mo 6.68 -1.03 9.15; Mo -6.69 -1.03 9.15; Mo 6.68 -0.81 -9.19; Mo -6.69 -0.81 -9.19; Mo 0.00 -1.71 -11.37; Mo -0.01 3.25 11.19; Mo 2.22 -0.29 -11.68; Mo -2.23 -0.29 -11.68; Mo 0.00 3.52 -11.37; Mo 2.22 -0.54 11.77; Mo -2.23 -0.54 11.77; Mo 4.45 -1.97 11.19; Mo -4.46 -1.97 11.19; Mo 4.45 -1.71 -11.37; Mo -4.46 -1.71 -11.37; Mo 0.00 0.91 12.68; Mo 2.22 2.32 12.98; Mo -2.23 2.32 12.98; Mo 0.00 -4.32 12.68; Mo 6.68 -0.29 -11.68; Mo -6.69 -0.29 -11.68; Mo 4.45 0.91 12.68; Mo -4.46 0.91 12.68; Mo 2.22 -2.91 12.98; Mo -2.23 -2.91 12.98; Mo 6.68 -0.54 11.77; Mo -6.69 -0.54 11.77"}, "run_times": ["relaxations with the learned potential PET-MAD, which propose the guest's sites, 3 runs (128 to 152 atoms): 91 to 630 s each on 16 vCPUs (AMD EPYC, Intel Xeon).", "r²SCAN relaxation, 5 runs (128 to 129 atoms): 162 to 527 s each on 8 vCPUs (AMD EPYC).", "r²SCAN single point, with a search for lower electronic states, in the DFT code, 21 runs (128 to 153 atoms): 36 to 85 s each on one H200.", "PBEsol stresses of the perfect crystal, for its lattice, in the DFT code (1 atoms): 5 s on 16 vCPUs (AMD EPYC).", "PBEsol single point, with a search for lower electronic states, in the DFT code (129 atoms): 242 s on 16 vCPUs (AMD EPYC).", "PBEsol single point, with a search for lower electronic states, in the DFT code, 6 runs (128 to 153 atoms): 27 to 44 s each on one H200.", "RPBE stresses of the perfect crystal, for its lattice, in the DFT code (1 atoms): 4 s on 16 vCPUs (AMD EPYC).", "RPBE single point, with a search for lower electronic states, in the DFT code (129 atoms): 234 s on 16 vCPUs (AMD EPYC).", "RPBE single point, with a search for lower electronic states, in the DFT code, 6 runs (128 to 153 atoms): 26 to 45 s each on one H200.", "r²SCAN relaxation, 21 runs (152 to 153 atoms): 13 to 23 s each on one H200.", "r²SCAN relaxation, 26 runs (152 to 153 atoms): 294 to 920 s each on 16 vCPUs (AMD EPYC, Intel Xeon).", "r²SCAN relaxation (151 atoms): 21 s on one H100."]}